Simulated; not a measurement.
{"formula": "VNiIr2", "space_group": "R-3m", "property": "magnetic ordering temperature, exchange couplings and magnons", "method": {"name": "r²SCAN linear response, with a classical Monte Carlo", "program": "The DFT code and UppASD 6.0.2"}, "notes": ["The spins are turned slightly, with all the electrons free to relax, and the energy is mapped on E = −Σ J e·e over pairs of unit vectors, so a positive J favours parallel spins.", "The model leaves out anisotropy, which can hold a collinear order against a small gain.", "The Curie–Weiss temperature is much rougher than an ordering temperature, and can have the wrong sign where couplings compete.", "A coupling's neighbours are the number of such pairs that an atom of its first site has, on average.", "An element's sites are numbered as they come in the structure.", "The values leave out spin–orbit coupling."], "caution": "Some of these results are doubtful; see the notes after them.", "values": {"curie_temperature_K": null, "mean_field_temperature_K": null, "curie_weiss_temperature_K": 68, "model_keeps_the_order": false, "magnon_bandwidth_meV": null, "mean_spins_with_what_they_induce_μB": {"Ni": 0.24}, "chief_couplings": [{"pair": "Ni–Ni", "distance_Å": 2.68, "neighbours": 4, "J_meV": 3.14}, {"pair": "Ni–Ni", "distance_Å": 4.64, "neighbours": 4, "J_meV": -0.48}, {"pair": "Ni–Ni", "distance_Å": 5.36, "neighbours": 4, "J_meV": 1.0}, {"pair": "Ni–Ni", "distance_Å": 5.36, "neighbours": 2, "J_meV": -0.28}, {"pair": "Ni–Ni", "distance_Å": 6.49, "neighbours": 4, "J_meV": 0.65}, {"pair": "Ni–Ni", "distance_Å": 7.02, "neighbours": 2, "J_meV": -2.47}, {"pair": "Ni–Ni", "distance_Å": 7.02, "neighbours": 4, "J_meV": 0.43}, {"pair": "Ni–Ni", "distance_Å": 8.04, "neighbours": 4, "J_meV": 0.32}, {"pair": "Ni–Ni", "distance_Å": 14.04, "neighbours": 2, "J_meV": 0.42}, {"pair": "Ni–Ni", "distance_Å": 14.04, "neighbours": 4, "J_meV": 0.01}]}, "structure": {"cell": {"a": 5.357, "c": 18.909}, "sites": [["V", "3a", 0, 0, 0], ["V", "6c", 0, 0, 0.218], ["Ni", "9e", 0.5, 0, 0], ["Ir", "18h", 0.1652, 0.8348, 0.5589]], "relaxed_in": "r²SCAN", "starting_structure": "a guess, made by putting other elements into another crystal's structure, and relaxing or resizing it with learned potentials"}, "ground_state": {"method": "r²SCAN", "program": "dft", "energy_above_hull_meV_per_atom": 14, "magnetic_order": "ferromagnetic", "kind_of_order_is_decided_in_this_method": false}, "notes_on_the_results": {"notes": ["In this calculation it is a metal. The moment on V2 (0.11 μB) counts as induced, and not as a spin. Induced moments are by Hirshfeld's partitioning.", "All of one atom's couplings add up to: Ni +17.5 meV. The model fades them out between 12 and 24 Å, and each sum is of the faded ones, though the chief couplings are given whole.", "Cooled in UppASD, the model ends in a spiral with a period of about 38 Å, 0.07 meV per spin below this order. That gain is 0.8% of the cooled state's energy. In that state the Ni–Ni pairs at 6.49 Å that are parallel in this order have a mean cosine of +0.50, and the Ni–Ni pairs at 7.02 Å that are parallel in this order have a mean cosine of +0.50.", "In a classical Monte Carlo (UppASD) the cooled state orders at 47 K, against 68 K in mean field. Since that state isn't the collinear order that was calculated, neither of its temperatures is given as a value. Couplings from small turns may not hold so far from the calculated order, so they suggest only that turning some spins would lower it. Moments this small change their size as they turn, which the model leaves out, so the temperatures may be wrong by a factor of two or more.", "The response is on a k-mesh of 675 points, with a smearing of 0.1 eV.", "A metal's distant couplings converge slowly. In our test on 142 metals of up to 16 atoms, by the force theorem, a k-mesh 1.5 times as fine, with the couplings faded out by 36 Å, changed the mean-field temperature by a median 1%. It changed those stiffnesses and magnon speeds that we would give as values by a median 3%, and one in ten by over 14%, and it reversed the order's stability against small turns in 9 of the metals.", "The remaining notes are on the crystal's structure and ground state.", "The magnetic order is undecided, since the lowest states are too close to rank with confidence. DFT often gives a metal weak moments that the real one lacks, so this one's may not be real."]}, "run_times": {"this_property": ["r²SCAN single point (12 atoms, 108 k-points, spin-polarised, light settings): 16 s on 4 vCPUs (Intel Xeon).", "r²SCAN single point with exchange couplings (12 atoms, 675 k-points, spin-polarised): 9.7 min on 16 vCPUs (Intel Xeon).", "UppASD, classical Heisenberg Monte Carlo temperature scan with the model's ground state (3 spins and 1,680 couplings per cell, supercells of some thousands of spins): 11 min on 2 vCPUs (AMD EPYC).", "Together these used 3.0 vCPU-hours."]}}